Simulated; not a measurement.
{"property": "wetting of a surface by a metal: the energies of its first pseudomorphic layers", "metal": "Ag", "substrate": "W(100)", "series": ["Whole layers on W(100), by the metal", "Whole layers of Ag, by the substrate"], "slab": "The slab was cut from the bulk crystal, and its lowest 2 atoms are held. Its cell has 10 atoms.", "method": "Plane-wave PAW DFT, with a dipole correction, a 15×15 k-mesh and 0.15 eV of Gaussian smearing, from which the energies are extrapolated to none. r²SCAN+rVV10 (cutoff 450 eV) chose the structures. PBEsol (420 eV), rev-vdW-DF2 (420 eV) and RPBE (420 eV) relaxed those again wherever they give a value, with no wider search. Each of these has its own lattice constant. In the DFT code each final energy had a search for lower electronic states with collinear spins, which doesn't try every magnetic order. There is no spin–orbit, zero-point or thermal term, and no vibrations were calculated. The free atom is in each method's lowest state, which needn't be the real atom's.", "search": "Each layer has one atom in the face's smallest cell. It was relaxed from each deep hollow of the best stack so far. Each method then relaxed the best again from a shifted start with no symmetry, while the other places may be saddles. The buried layer began as the first, with its atom and the substrate's top one swapped. The face's smallest cell allows nothing with a longer period, such as a slightly denser or looser layer, a dislocation, a ripple, or an alloy or antiferromagnetic order within a layer, any of which could lie lower. The clean face is unreconstructed too, which favours wetting where the real one reconstructs.", "definitions": "A layer's energy is the best stack's with it less the best without it, for each atom, over the unstrained bulk metal. If the first is negative, a whole layer is lower than large islands on this bare surface, so the metal wets it in equilibrium. If it's positive, this pseudomorphic layer alone doesn't wet.", "known_errors": "This method missed our own mark against measurements. In r²SCAN+rVV10 the first layer's sign gave the observed growth in 29 of 35 pairs, and wrongly said 'wets' in 1 and 'does not wet' in 5, while guessing that metals alone are wetted gets 29. Most of the latter misses are cobalt's. Real growth needn't be in equilibrium, and no nitride or carbide was among those pairs. On twelve of their own faces, metals' layers, which should be zero, were within 0.04 eV of it (about 1% of their cohesive energies). The smallest cell can hold a layer that isn't stable. Growing a stack layer by layer can miss a lower one. ", "doubts": ["Some of these results are doubtful; see the notes after them."], "layers'_energies_over_the_bulk_metal_eV": {"layer 1": {"r²SCAN+rVV10": -0.53, "PBEsol": -0.57, "rev-vdW-DF2": -0.57, "RPBE": -0.61}, "layer 2": {"r²SCAN+rVV10": -0.09, "PBEsol": -0.06, "rev-vdW-DF2": -0.06, "RPBE": -0.06}, "layer 3": {"r²SCAN+rVV10": 0.01, "PBEsol": 0.02, "rev-vdW-DF2": 0.02, "RPBE": 0.02}}, "agreement_on_the_sign": {"layer 1": "all 4 methods agree", "layer 2": "all 4 methods agree", "layer 3": "too close to tell, as a value is within 0.04 eV of zero"}, "first_layer's_change_of_the_surface_energy_J_per_m2": {"r²SCAN+rVV10": -0.84, "PBEsol": -0.91, "rev-vdW-DF2": -0.9, "RPBE": -0.96}, "first_layer's_binding_against_free_atoms_eV": {"r²SCAN+rVV10": 3.7, "PBEsol": 3.66, "rev-vdW-DF2": 3.33, "RPBE": 2.63}, "first_layer_buried_under_the_substrate's_top_layer_over_lying_on_it_eV": {"r²SCAN+rVV10": 3.37, "PBEsol": 3.19, "rev-vdW-DF2": 3.19, "RPBE": 3.34}, "free_atom's_unpaired_electrons": {"r²SCAN+rVV10": 1.0, "PBEsol": 1.0, "rev-vdW-DF2": 1.0, "RPBE": 1.0}, "bulk_metal_cohesive_energy_eV": {"r²SCAN+rVV10": 3.17, "PBEsol": 3.09, "rev-vdW-DF2": 2.77, "RPBE": 2.02}, "in_r²SCAN+rVV10": {"surface_cell_ang": [[3.162, 0.0], [0.0, 3.162]], "bulk_metal": "fcc, with a = 4.077 Å", "principal_strains_of_the_layers_percent": {"against its own fcc (100)": [9.7, 9.7], "against bcc (100) at the same volume per atom": [-2.3, -2.3]}, "clean_slab": {"work_function_eV": 4.2}, "with 1 layer": {"neighbours_beneath_from_the_first_layer_up": ["4 W at 2.89 Å and 1 W at 3.32 Å, and straight above W at a depth of 3.32 Å"], "bader_charges_from_the_first_layer_up_e": [-0.27], "Hirshfeld_moments_from_the_first_layer_up_muB": [0.03], "top_layer's_d_band_centre_within_-10_to_8_eV_of_the_Fermi_level_eV": -4.36, "work_function_eV": 4.42, "atoms_ang": ["W 0.000 0.000 2.000", "W 1.581 1.581 3.581", "W 0.000 0.000 5.152", "W 1.581 1.581 6.737", "W 0.000 0.000 8.307", "W 1.581 1.581 9.894", "W 0.000 0.000 11.470", "W 1.581 1.581 13.043", "W 0.000 0.000 14.630", "W 1.581 1.581 16.113", "Ag 3.162 3.162 17.947"]}, "with 2 layers": {"neighbours_beneath_from_the_first_layer_up": ["4 W at 2.90 Å and 1 W at 3.30 Å, and straight above W at a depth of 3.30 Å", "4 Ag at 2.78 Å, and straight above W at a depth of 3.50 Å"], "bader_charges_from_the_first_layer_up_e": [-0.24, -0.03], "Hirshfeld_moments_from_the_first_layer_up_muB": [0.0, 0.0], "top_layer's_d_band_centre_within_-10_to_8_eV_of_the_Fermi_level_eV": -4.28, "work_function_eV": 4.11, "atoms_ang": ["W 0.000 0.000 2.000", "W 1.581 1.581 3.581", "W 0.000 0.000 5.154", "W 1.581 1.581 6.736", "W 0.000 0.000 8.311", "W 1.581 1.581 9.893", "W 0.000 0.000 11.474", "W 1.581 1.581 13.043", "W 0.000 0.000 14.640", "W 1.581 1.581 16.100", "Ag 3.162 3.162 17.941", "Ag 4.742 4.742 19.595"]}, "with 3 layers": {"neighbours_beneath_from_the_first_layer_up": ["4 W at 2.86 Å and 1 W at 3.26 Å, and straight above W at a depth of 3.26 Å", "4 Ag at 2.80 Å, and straight above W at a depth of 3.47 Å", "4 Ag at 2.81 Å, and straight above Ag at a depth of 3.39 Å"], "bader_charges_from_the_first_layer_up_e": [-0.26, 0.0, -0.02], "Hirshfeld_moments_from_the_first_layer_up_muB": [0.01, 0.0, 0.0], "top_layer's_d_band_centre_within_-10_to_8_eV_of_the_Fermi_level_eV": -4.15, "work_function_eV": 4.17, "atoms_ang": ["W 0.000 0.000 2.000", "W 1.581 1.581 3.581", "W 0.000 0.000 5.152", "W 1.581 1.581 6.737", "W 0.000 0.000 8.310", "W 1.581 1.581 9.896", "W 0.000 0.000 11.473", "W 1.581 1.581 13.049", "W 0.000 0.000 14.640", "W 1.581 1.581 16.114", "Ag 3.162 3.162 17.895", "Ag 4.742 4.742 19.587", "Ag 6.323 6.323 21.282"]}, "with the buried layer": {"top_atoms_ang": ["W 1.581 1.581 13.070", "W 0.000 0.000 14.533", "Ag 1.581 1.581 16.194", "W 3.162 3.162 17.744"]}}, "notes_on_the_results": {"doubts": ["The clean slab is magnetic in r²SCAN+rVV10, which may be an artefact, and the energies there include whatever of that magnetism the metal quenches."]}, "run_times": ["r²SCAN+rVV10 relaxation of a bulk metal in the DFT code, 2 runs (1 atoms): 8 to 9 s each on 8 vCPUs (AMD EPYC).", "r²SCAN+rVV10 relaxation of a clean slab (10 atoms): 188 s on 16 vCPUs (AMD EPYC).", "r²SCAN+rVV10 relaxation of whole layers, with the search for lower states, in the DFT code, 4 runs (11 to 13 atoms): 214 to 804 s each on 8 vCPUs (AMD EPYC).", "r²SCAN+rVV10 relaxation of whole layers from a shifted start, with no symmetry, in the DFT code, 8 runs (11 to 13 atoms): 130 to 251 s each on 8 vCPUs (AMD EPYC).", "PBEsol relaxation of a bulk metal in the DFT code, 2 runs (1 atoms): 8 s each on 8 vCPUs (AMD EPYC).", "PBEsol relaxation of a clean slab (10 atoms): 10 s on 16 vCPUs (AMD EPYC).", "PBEsol relaxation of whole layers, with the search for lower states, in the DFT code, 4 runs (11 to 13 atoms): 70 to 109 s each on 8 vCPUs (AMD EPYC).", "PBEsol relaxation of whole layers from a shifted start, with no symmetry, in the DFT code, 4 runs (11 to 13 atoms): 42 to 69 s each on 8 vCPUs (AMD EPYC).", "rev-vdW-DF2 relaxation of a bulk metal in the DFT code, 2 runs (1 atoms): 6 to 12 s each on 8 vCPUs (AMD EPYC).", "rev-vdW-DF2 relaxation of a clean slab (10 atoms): 11 s on 16 vCPUs (AMD EPYC).", "rev-vdW-DF2 relaxation of whole layers, with the search for lower states, in the DFT code, 4 runs (11 to 13 atoms): 73 to 135 s each on 8 vCPUs (AMD EPYC).", "rev-vdW-DF2 relaxation of whole layers from a shifted start, with no symmetry, in the DFT code, 4 runs (11 to 13 atoms): 48 to 76 s each on 8 vCPUs (AMD EPYC).", "RPBE relaxation of a bulk metal in the DFT code, 2 runs (1 atoms): 7 to 8 s each on 8 vCPUs (AMD EPYC).", "RPBE relaxation of a clean slab (10 atoms): 12 s on 16 vCPUs (AMD EPYC).", "RPBE relaxation of whole layers, with the search for lower states, in the DFT code, 4 runs (11 to 13 atoms): 93 to 151 s each on 8 vCPUs (AMD EPYC).", "RPBE relaxation of whole layers from a shifted start, with no symmetry, in the DFT code, 4 runs (11 to 13 atoms): 44 to 55 s each on 8 vCPUs (AMD EPYC).", "r²SCAN+rVV10 single point of a clean slab, with the search for lower states, in the DFT code (10 atoms): 193 s on 16 vCPUs (AMD EPYC).", "r²SCAN+rVV10 states of a free atom in the DFT code (1 atoms): 28 s on 8 vCPUs (AMD EPYC).", "PBEsol single point of a clean slab, with the search for lower states, in the DFT code (10 atoms): 49 s on 16 vCPUs (AMD EPYC).", "PBEsol states of a free atom in the DFT code (1 atoms): 9 s on 8 vCPUs (AMD EPYC).", "rev-vdW-DF2 single point of a clean slab, with the search for lower states, in the DFT code (10 atoms): 43 s on 16 vCPUs (AMD EPYC).", "rev-vdW-DF2 states of a free atom in the DFT code (1 atoms): 23 s on 8 vCPUs (AMD EPYC).", "RPBE single point of a clean slab, with the search for lower states, in the DFT code (10 atoms): 49 s on 16 vCPUs (AMD EPYC).", "RPBE states of a free atom in the DFT code (1 atoms): 10 s on 8 vCPUs (AMD EPYC)."]}